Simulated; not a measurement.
{"material": "P6₃/mmc InGaO₃(0001) on R-3 ScCl₃(0001)", "family": "junctions of semiconductors and insulators", "design": {"substrate": "ScCl3", "film": "InGaO3", "fit": 1}, "method": "One abrupt interface between two stoichiometric slabs in vacuum, at 0 K, with the film strained to the substrate. Indices are on the axes of each space group's standard setting. Each crystal was relaxed beforehand in r²SCAN+rVV10 in VASP. The learned potential PET-MAD ranked its faces and endings, and with D3 chose the arrangement, and but for magnetic metals and some other magnets set the film's thinning and inner displacements and each slab's far face, which DFT holds as they are. r²SCAN+rVV10 in our DFT code (PAW, 480 eV, dipole correction) relaxed up to 6 Å on each side of the interface, and the same atoms of each slab alone, for up to three pairs of endings. The values are those of the pair with the highest work of separation less the cost of its two cuts, which is the potential's less what the bare slabs gain in DFT. Band edges are those of the unstrained bulk crystals in HSE06, plus any spin–orbit shift from r²SCAN in VASP, lined up by the atoms' potentials in each slab's middle, and followed to the interface along any field there.", "check_against_measurements": {"summary": "The valence offsets were compared with published measurements on 103 pairs, whatever face was measured, and the conduction offsets on 40, many of them derived from measured gaps. They were 0.91 and 0.93 eV off (root mean square). Half of the valence offsets were within 0.38 eV, but 19 missed by over 1 eV, and the worst by 3.9 eV. Sorted afterwards, those with a face that is said to be made neutral by a partly filled plane, or with a warning of a field, did no better than predicting no change, and those with a gap of over 6 eV were about 1.2 eV off. The work and the dipole are unchecked. About a fifth of the library was added after this comparison: most of its magnets, ordered alloys and semimetals, every crystal of over 24 atoms, and those with Pr, Nd or a noble gas.", "properties": {"valence offset": {"bar": "missed, with a mean error in a change of 0.92 eV, against a bar of 0.35 and 1.76 for predicting no change", "least_change_taken_as_resolved": "0.95 eV"}, "conduction offset": {"bar": "missed, with a mean error in a change of 0.70 eV, against a bar of 0.35 and 1.42 for predicting no change", "least_change_taken_as_resolved": "0.95 eV"}}}, "known_limit": "Our DFT code often warns that a k-mesh, which is shifted off Γ, lacks the crystal's symmetry. For 107 bulk crystals with that warning, the HSE06 gaps were within 0.1 eV of VASP's. Its effect on the slabs is untested.", "warnings": ["Nothing tests how far the two crystals would react in time, or whether this interface could be grown. Other faces, endings or oxygen contents can give very different values."], "caution": "Some of these results are doubtful; see the notes after them.", "substrate": {"formula": "ScCl3", "space_group": "R-3", "lattice_lengths_A": [6.348, 6.348, 17.608], "face": "(0001)", "cells_in_the_ending": 1, "outer_planes_before_relaxing": "Cl₃, Sc₂ at 1.4 Å, Cl₃ at 2.8 Å", "on_the_relaxed_bare_face": "each element's outermost atom lies at a depth of 0.0 Å for Cl and 1.4 Å for Sc", "hse06_gap_eV": 5.15, "r2scan_rvv10_gap_without_spin_orbit_coupling_eV": 4.08, "spin_orbit_coupling_included": false, "bare_ionisation_energy_eV": 8.86, "bare_electron_affinity_eV": 3.7}, "film": {"formula": "InGaO3", "space_group": "P6_3/mmc", "lattice_lengths_A": [3.322, 3.322, 12.027], "face": "(0001)", "cells_in_the_ending": 2, "outer_planes_before_relaxing": "GaO, O₂ at 2.0 Å", "on_the_relaxed_bare_face": "each element's outermost atom lies at a depth of 0.0 Å for O, 0.8 Å for Ga and 3.3 Å for In", "note": "The lattice lengths are the unstrained crystal's, and the bare levels the strained film's.", "hse06_gap_eV": 3.3, "r2scan_rvv10_gap_without_spin_orbit_coupling_eV": 2.19, "spin_orbit_coupling_included": true, "bare_ionisation_energy_eV": 10.16, "bare_electron_affinity_eV": 6.87}, "fit": "4 cells of InGaO₃(0001) on 1 of ScCl₃(0001), with [2-1-10] along [1-210], in 34.9 Å² and 92 atoms; the film is strained by −4.4% and −4.4% in the plane and +4.0% along its normal", "values": {"valence_offset_eV": -1.21, "conduction_offset_eV": -3.06, "work_of_separation_J_per_m2": 0.18, "shortest_distance_across_A": 3.15, "interface_dipole_eV": 0.1, "alignment": "staggered (type II), with the lower conduction edge in InGaO₃ and the higher valence edge in ScCl₃"}, "standard_errors": {}, "definitions": {"valence_offset_eV": "The film's valence edge less the substrate's.", "conduction_offset_eV": "The film's conduction edge less the substrate's.", "work_of_separation_J_per_m2": "The energy to part the interface into two relaxed slabs, with the film still strained.", "shortest_distance_across_A": "The shortest distance between an atom of the substrate and one of the film.", "interface_dipole_eV": "How far joining raises the film's levels against the substrate's, from where a common vacuum level puts them."}, "search": ["the learned potential PET-MAD, with D3's dispersion, relaxed 32 placings, and has a work of separation of 0.22 J/m² for this one", "ScCl₃ ends, before relaxing and in one cell of its face, in Cl₃, Sc₂ at 1.4 Å, Cl₃ at 2.8 Å", "InGaO₃(0001) is made neutral by a partly filled outer plane, and ends, before relaxing and in 2 cells of its face, in GaO, O₂ at 2.0 Å"], "other_endings": [], "bonding": "shortest distance across 3.15 Å (O–Cl, the film's atom first); contacts within 1.17 times their covalent radii and 0.7 Å of both atoms' shortest: none", "structure": {"cell_A": [[6.348, 0.0, 0.0], [-3.174, 5.498, 0.0], [0.0, 0.0, 56.0]], "symbols": "Cl Cl Cl Sc Sc Cl Cl Cl Cl Cl Cl Sc Sc Cl Cl Cl Cl Cl Cl Sc Sc Cl Cl Cl Cl Cl Cl Sc Sc Cl Cl Cl Ga O O O In In O O Ga O Ga O O O In In O O Ga O Ga O O O In In O O O Ga Ga O O O In In O O Ga O Ga O O O In In O O Ga O Ga O O O In In O O O Ga", "substrate_atoms": 32, "positions_from_the_learned_potential_A": [[4.08, 3.67, 6.63], [4.31, 0.13, 6.63], [1.13, 1.7, 6.63], [3.17, 1.83, 8.05], [6.34, 0.0, 8.05], [2.26, 3.66, 9.46], [5.21, 1.71, 9.46], [2.04, 0.13, 9.46], [0.92, 1.83, 12.53], [-2.05, 3.78, 12.53], [1.13, 5.38, 12.53], [-3.17, 5.5, 13.95], [-0.0, 3.67, 13.95], [-0.92, 1.83, 15.36], [-1.13, 5.38, 15.36], [2.05, 3.79, 15.36], [4.09, 0.0, 18.4], [1.13, 1.95, 18.4], [4.3, 3.54, 18.4], [-0.0, 3.67, 19.82], [3.17, 1.83, 19.82], [-0.92, 5.5, 21.23], [2.05, 3.55, 21.23], [-1.13, 1.95, 21.23], [4.08, 3.65, 24.29], [4.33, 0.12, 24.28], [1.12, 1.67, 24.29], [3.17, 1.81, 25.71], [3.17, 5.48, 25.74], [2.23, 3.62, 27.1], [5.2, 1.67, 27.15], [2.06, 0.09, 27.07], [-0.14, 2.42, 48.58], [4.62, 2.5, 49.37], [-1.72, 4.31, 46.84], [-0.13, 1.72, 46.87], [-0.13, 5.28, 45.84], [4.63, 2.59, 45.6], [3.04, 3.5, 44.54], [4.63, 0.71, 44.63], [3.04, 3.48, 42.59], [-0.13, 5.31, 42.59], [4.63, 0.73, 42.59], [4.63, 2.56, 42.59], [3.05, 3.48, 40.6], [4.63, 0.73, 40.6], [-0.13, 5.31, 39.47], [4.63, 2.56, 39.47], [-1.72, 4.4, 38.34], [-0.13, 1.65, 38.34], [-1.72, 4.4, 36.34], [-0.13, 5.31, 36.34], [-0.13, 1.65, 36.34], [4.63, 2.57, 36.34], [-1.71, 4.33, 34.38], [-0.14, 1.72, 34.3], [-0.08, 5.31, 33.39], [4.55, 2.56, 33.05], [2.85, 3.62, 32.02], [4.76, 0.61, 32.1], [0.54, 4.96, 29.74], [2.12, 4.94, 30.58], [3.03, 2.42, 48.58], [1.45, 2.5, 49.37], [1.46, 4.31, 46.84], [3.04, 1.72, 46.87], [3.04, 5.28, 45.84], [1.46, 2.59, 45.6], [-0.13, 3.5, 44.54], [1.46, 0.71, 44.63], [-0.13, 3.48, 42.59], [3.04, 5.31, 42.59], [1.46, 0.73, 42.59], [1.46, 2.56, 42.59], [-0.13, 3.48, 40.6], [1.46, 0.73, 40.6], [3.04, 5.31, 39.47], [1.46, 2.56, 39.47], [1.46, 4.4, 38.34], [3.04, 1.65, 38.34], [1.46, 4.4, 36.34], [3.04, 5.31, 36.34], [3.04, 1.65, 36.34], [1.46, 2.57, 36.34], [1.47, 4.33, 34.38], [3.03, 1.72, 34.3], [3.09, 5.31, 33.39], [1.38, 2.56, 33.05], [-0.32, 3.62, 32.02], [1.59, 0.62, 32.1], [-2.64, 4.96, 29.75], [-1.05, 4.93, 30.57]], "relaxed_positions_A": [[4.08, 3.67, 6.63], [4.31, 0.13, 6.63], [1.13, 1.7, 6.63], [3.17, 1.83, 8.05], [6.34, 0.0, 8.05], [2.26, 3.66, 9.46], [5.21, 1.71, 9.46], [2.04, 0.13, 9.46], [0.92, 1.83, 12.53], [-2.05, 3.78, 12.53], [1.13, 5.38, 12.53], [-3.17, 5.5, 13.95], [0.0, 3.67, 13.95], [-0.92, 1.83, 15.36], [-1.13, 5.38, 15.36], [2.05, 3.79, 15.36], [4.09, 0.0, 18.4], [1.13, 1.95, 18.4], [4.3, 3.54, 18.4], [0.0, 3.67, 19.82], [3.17, 1.83, 19.82], [-0.92, 5.5, 21.23], [2.05, 3.55, 21.23], [-1.13, 1.95, 21.23], [4.09, 3.65, 24.29], [4.32, 0.11, 24.28], [1.12, 1.69, 24.29], [3.18, 1.81, 25.69], [3.18, 5.47, 25.72], [2.25, 3.62, 27.11], [5.21, 1.66, 27.15], [2.07, 0.09, 27.08], [-0.14, 2.41, 48.57], [4.62, 2.5, 49.36], [-1.72, 4.31, 46.84], [-0.13, 1.72, 46.86], [-0.13, 5.28, 45.83], [4.63, 2.59, 45.59], [3.04, 3.5, 44.53], [4.63, 0.71, 44.62], [3.04, 3.48, 42.59], [-0.13, 5.31, 42.58], [4.63, 0.73, 42.59], [4.63, 2.56, 42.58], [3.04, 3.48, 40.59], [4.63, 0.73, 40.59], [-0.13, 5.31, 39.46], [4.63, 2.56, 39.46], [-1.72, 4.4, 38.33], [-0.13, 1.65, 38.33], [-1.72, 4.4, 36.33], [-0.13, 5.31, 36.33], [-0.13, 1.65, 36.33], [4.63, 2.57, 36.33], [-1.71, 4.33, 34.38], [-0.15, 1.72, 34.29], [-0.09, 5.31, 33.38], [4.55, 2.56, 33.03], [2.85, 3.62, 32.01], [4.75, 0.62, 32.09], [0.53, 4.97, 29.75], [2.11, 4.94, 30.56], [3.03, 2.41, 48.57], [1.45, 2.5, 49.36], [1.45, 4.31, 46.84], [3.04, 1.72, 46.86], [3.04, 5.28, 45.83], [1.45, 2.59, 45.59], [-0.13, 3.5, 44.53], [1.45, 0.71, 44.62], [-0.13, 3.48, 42.59], [3.04, 5.31, 42.58], [1.45, 0.73, 42.59], [1.45, 2.56, 42.58], [-0.13, 3.48, 40.59], [1.46, 0.73, 40.59], [3.04, 5.31, 39.46], [1.46, 2.56, 39.46], [1.46, 4.4, 38.33], [3.04, 1.65, 38.33], [1.46, 4.4, 36.33], [3.04, 5.31, 36.33], [3.04, 1.65, 36.33], [1.46, 2.57, 36.33], [1.47, 4.33, 34.38], [3.03, 1.72, 34.3], [3.09, 5.31, 33.38], [1.38, 2.56, 33.04], [-0.32, 3.62, 32.01], [1.58, 0.62, 32.09], [-2.65, 4.98, 29.75], [-1.06, 4.95, 30.56]], "largest_force_eV_per_A": 0.022}, "notes_on_the_results": {"warnings": ["In the slab of InGaO₃, the elements' potentials have shifted from the bulk's by amounts that differ by 0.43 eV, and their mean places its edges.", "InGaO₃'s bare levels, and so the dipole, are those of its partly filled plane, and may be far from a real surface's. So may the line-up, where the crystals hardly bond.", "The joined cell has rearranged, moving an atom of Ga in InGaO₃ by 1.5 Å, and another search could end elsewhere.", "Alone, the slab of InGaO₃ has rearranged, moving an atom of Ga by 1.5 Å, much as in the joined cell. Its bare levels are that slab's, and the work is measured against it."]}, "run_times": ["structure search with the learned potential PET-MAD and D3 (92 atoms): 215 s on 16 vCPUs (AMD EPYC).", "r²SCAN+rVV10 potentials and edges of a bulk crystal in our DFT code, 2 runs (8 to 10 atoms): 6 to 7 s each on 16 vCPUs (AMD EPYC).", "HSE06 band edges of a bulk crystal in our DFT code, 2 runs (8 to 10 atoms): 8 to 12 s each on 16 vCPUs (AMD EPYC).", "r²SCAN+rVV10 relaxation of a slab in our DFT code, 3 runs (32 to 92 atoms): 19 to 190 s each on 16 vCPUs (AMD EPYC, Intel Xeon).", "r²SCAN+rVV10 single point of a slab in our DFT code, 3 runs (32 to 92 atoms): 15 to 83 s each on 16 vCPUs (AMD EPYC, Intel Xeon)."]}